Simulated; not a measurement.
{"formula": "K3OsN3", "space_group": "Cmcm", "property": "effective masses", "method": {"name": "r²SCAN without spin–orbit coupling or phonons, as the bare bands' conductivity masses, averaged over each edge's carriers at 300 K", "program": "The DFT code and BoltzTraP2 26.3.1"}, "notes": ["A carrier's mass is the harmonic mean over directions.", "The distance to the next band is the least at one k-point, among the states within 0.1 eV of the edge.", "A density-of-states mass gives the effective density of states at 300 K, and can lie under the conductivity mass where a band isn't parabolic.", "Coordinates of k are in the reciprocal axes of the conventional cell.", "The remaining notes are on the crystal's structure and ground state.", "The gap in r²SCAN is typically 20 to 30% too narrow, by our tests."], "caution": "Some of these results are doubtful; see the notes after them.", "structure": {"cell": {"a": 9.229, "b": 11.442, "c": 5.748}, "sites": [["K", "4c", 0, 0.1068, 0.25], ["K", "8g", 0.1983, 0.3864, 0.25], ["Os", "4c", 0, 0.7071, 0.25], ["N", "4c", 0, 0.8611, 0.25], ["N", "8g", 0.1669, 0.6333, 0.25]], "relaxed_in": "r²SCAN", "starting_structure": "a guess, made by putting other elements into another crystal's structure, and relaxing or resizing it with learned potentials"}, "values": {"electron_mass_mₑ": 4.7, "electron_masses_by_direction_mₑ": {"along c": 2.7, "along b": 5.3, "along a": 12}, "electron_density_of_states_mass_mₑ": 7.5, "effective_density_of_conduction_states_at_300_K_per_cm3": 5.1e+20, "conduction_bottom_at": "near k = (0.02, 0.96, 0.4)", "distance_to_the_next_conduction_band_eV": 0.0, "hole_mass_mₑ": 4.6, "hole_masses_by_direction_mₑ": {"along b": 3.2, "along a": 5.7, "along c": 6.3}, "hole_density_of_states_mass_mₑ": 4.0, "effective_density_of_valence_states_at_300_K_per_cm3": 2e+20, "valence_top_at": "zone-boundary point k = (0, 1, 0)", "distance_to_the_next_valence_band_eV": 0.09}, "ground_state": {"method": "r²SCAN", "program": "dft", "energy_above_hull_meV_per_atom": 0, "magnetic_order": "none"}, "notes_on_the_results": {"on_the_method": {"known_error": "We have no test on bands as narrow as its electrons' and holes', whose masses depend strongly on the functional, and whose real carriers often hop as small polarons."}}, "run_times": {"this_property": ["r²SCAN single point with band energies, 2 runs (14 atoms, 36 k-points): 10 s (bands at 1 k-point) and 26 s (bands at 42 k-points) on 4 vCPUs (Intel Xeon).", "r²SCAN single point with band energies, 4 runs (14 atoms, 36 k-points): from 5 s (bands at 129 k-points) to 20 s (bands at 320 k-points) on 16 vCPUs, summing to 44 s.", "BoltzTraP2, band interpolation and Boltzmann transport (14 atoms, 6 bands, 350 irreducible k-points): 4 s on 4 vCPUs (Intel Xeon).", "Together these used 14 vCPU-minutes."]}}